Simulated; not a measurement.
{"reaction": "Mo(CH2CHCH2)Cp(CO)2 + Al(C2H5)3 → Mo(C2H5)Cp(CO)2 + Al(CH2CHCH2)(C2H5)2", "what": "Exchange of ligands in the gas: CH2CHCH2 on Mo changes places with C2H5 on the Al of Al(C2H5)3.", "abbreviations": {"Cp": "cyclopentadienyl, C5H5", "CH2CHCH2": "allyl"}, "about": "One reaction of two uncharged molecules in the gas. The first is a precursor for atomic layer or chemical vapour deposition, a fragment of one or the product of its earlier exchanges, and the other a co-reactant, etchant, by-product or radical that it may meet. Such reactions run where doses overlap, and are only analogues of those on a surface. The reaction was listed by rule, so the same pair may react faster in another way, and its molecules may never have been made. Each is taken as a monomer, though some, such as BH3 and many of Al's, dimerise. Formulas show which atoms are joined, and no multiple bonds.", "method": {"program": "PySCF 2.15.1, in Gaussian basis sets with density fitting. Elements beyond Kr have scalar-relativistic core potentials, and lighter ones no relativity.", "search": "The learned potential OrbMol-v2 searched each molecule's shapes, conformers and spins. It sought the path from random guesses with the bonds half made, and by drawing the free molecules together, and followed each saddle down on both sides. Isomers of one complex are taken to interconvert freely.", "structures": "The lowest few forms of each molecule and the lowest path's saddles were relaxed in ωB97X-D3(BJ), in def2-TZVP with def2-SVP on C and H. So were that path's intermediates, and the reactants' complex and the deepest one where the potential binds them by over 34 kJ/mol, in one whole spin. That functional also gave the harmonic vibrations (by finite differences), the dipoles, the Mayer bond orders and the Hirshfeld charges, whose free atoms are spherical, spin-restricted Hartree–Fock ones.", "energies": "Single points on those structures in def2-TZVPD, with no counterpoise correction. ωB97M-V is the main method, and each molecule has the spin that is lowest in it. Open shells are unrestricted, and so is a singlet saddle, pair's complex or molecule with a partly filled d shell, where ωB97X-D3(BJ) finds that lower. Those states were tested for stability only in that functional, from which the others start. The d⁰ molecules of Cr, Ru and Os were tested too, unless a doubt says otherwise, but are taken as open shells only where all four functionals prefer that by 8 kJ/mol or more, since exact exchange favours it. Other singlet molecules are restricted and untested. r²SCAN has no exact exchange, and usually puts barriers too low. Spin–orbit coupling is left out, but for the levels of free O, OH and halogen atoms, which are from separate first-order PBE0 runs in our DFT code.", "thermal_terms": "Ideal gases at 1 bar, of rigid rotors with unscaled harmonic vibrations, each in one conformer. The entropy of modes under about 100 cm⁻¹ is damped by Grimme's formula. All the methods share these terms.", "rates": "Transition-state theory from the free reactants over each saddle, with Eckart's tunnelling. That is in series with their meeting, as hard spheres 5 Å across, and with the products' parting, by detailed balance with such a meeting (or for a single product, with its falling apart at kT/h). They're forward rates, in the limit of high pressure, with any complex in a steady state. An error of 10 kJ/mol changes one eightfold at 300 °C. The shared entropies' error can be tenfold too, and isn't in the spread."}, "known_errors": ["Against measurements on small molecules, ωB97M-V missed three of our five marks. Its reaction enthalpies are off by 7 kJ/mol on average (8%) in 27 cases with no transition metal, which passed, and by 20 (24%) in 14 with one, which missed. Its 16 rates of abstraction are off threefold on average, which passed. Its 12 other rates are off twentyfold, and their changes between like cases by 106%, which missed. The worst are its only two of transition metals: Ti(NMe2)4 with NH3 is ten million times too slow, for no known reason, and Fe(CO)4 with H2, which changes spin, 20,000 times too fast. Its 20 activation energies are off by 7 kJ/mol (42%), which missed. In that order CCSD(T), which lacks that Ti case, is off by 6%, 16%, elevenfold, eightfold and 21%. Four more cases have no calculated rate. Nearly all the rates are of silanes and germanes, and none is of Mo, W, Ru, Rh or Ir, nor of an exchange between centres, a silylation, an addition to an oxo or a transfer of O.", "In 47 random cases with a rate, most of them small, a separate search from other random starts gave one over ten times higher in 1 (2%), by 300,000 times, and over ten times lower in 2.", "DFT refines only the potential's lowest saddle for a stage, unless that fails. "], "molecules": {"Mo(CH2CHCH2)Cp(CO)2": {"spin": "singlet", "reacting_bonds": ["Mo–C 2.20 Å, order 0.59; summed over that group's 3 donor atoms, 1.98"], "charges_e": ["Mo +0.38"], "dipole_D": 3.95, "symmetry_number": 1}, "Al(C2H5)3": {"spin": "singlet", "reacting_bonds": ["Al–C 1.96 Å, order 1.03"], "charges_e": ["Al +0.57"], "dipole_D": 0.0, "symmetry_number": 3}, "Mo(C2H5)Cp(CO)2": {"spin": "singlet", "reacting_bonds": ["Mo–C 2.18 Å, order 0.90"], "charges_e": ["Mo +0.36"], "dipole_D": 3.97, "symmetry_number": 1}, "Al(CH2CHCH2)(C2H5)2": {"spin": "singlet", "reacting_bonds": ["Al–C 2.00 Å, order 0.89; summed over that group's 3 donor atoms, 1.52"], "charges_e": ["Al +0.48"], "dipole_D": 0.6, "symmetry_number": 1}}, "reaction_enthalpy_at_298_K_kJ_mol": {"ωB97M-V": 83.6, "PW6B95-D3(BJ)": 78.9, "PBE0-D3(BJ)": 84.3, "r²SCAN-D4": 79.4, "range": "5.4 kJ/mol, 7% of their mean size", "signs": "agree"}, "of_which_zero_point_kJ_mol": -1.2, "reaction_entropy_at_298_K_J_mol_K": 5.1, "ωB97M-V_reaction_free_energy_at_1_bar_kJ_mol": {"100 °C": 81.1, "200 °C": 79.6, "300 °C": 77.9, "400 °C": 76.1}, "paths": [{"whole_spin": "singlet", "tries": 248, "path": "The lowest found. A lower one may exist.", "stages": [{"saddle_between": "the reactants' complex and the products' complex, by descents in DFT", "imaginary_mode_cm-1": "112i", "enthalpy_over_the_free_reactants_at_298_K_kJ_mol": {"ωB97M-V": 102.2, "PW6B95-D3(BJ)": 97.1, "PBE0-D3(BJ)": 104.7, "r²SCAN-D4": 97.6, "range": "7.6 kJ/mol, 8% of their mean size", "signs": "agree"}, "of_which_zero_point_kJ_mol": 1.1, "entropy_at_298_K_J_mol_K": -195.3, "parting": ["Mo–C 2.23 Å, order 0.85; summed over that group's 3 donor atoms, 1.07", "Al–C 1.98 Å, order 0.99"], "forming": ["Mo–C 3.53 Å, order 0.03", "Al–C 2.50 Å, order 0.32; summed over that group's 3 donor atoms, 0.37"], "charge_on_the_first_reactants_atoms_e": 0.21, "structure_Å": "Mo 0.00 0.00 0.00; C -1.40 -3.17 -0.77; H -2.41 -2.81 -1.00; H -1.07 -4.11 -1.23; C -0.73 -2.68 0.31; H 0.22 -3.17 0.57; C -1.13 -1.55 1.13; H -0.83 -1.65 2.18; H -2.21 -1.33 1.06; C -0.33 2.10 -0.92; H -0.05 2.35 -1.94; C 0.51 2.17 0.24; H 1.54 2.51 0.26; C -0.27 1.77 1.37; H 0.07 1.75 2.40; C -1.60 1.50 0.91; H -2.43 1.17 1.53; C -1.63 1.70 -0.49; H -2.50 1.55 -1.14; C 1.53 -0.25 -1.25; O 2.48 -0.31 -1.89; C 1.40 -0.65 1.16; O 2.23 -0.95 1.91; Al -0.86 -2.61 -3.14; C -2.08 -3.98 -3.86; H -2.24 -3.73 -4.93; H -3.08 -3.89 -3.40; C -1.58 -5.43 -3.75; H -2.26 -6.16 -4.22; H -0.60 -5.55 -4.23; H -1.46 -5.75 -2.70; C 1.07 -2.99 -3.36; H 1.13 -3.58 -4.30; H 1.63 -2.07 -3.56; C 1.76 -3.78 -2.24; H 2.80 -4.04 -2.48; H 1.77 -3.21 -1.29; H 1.24 -4.73 -2.03; C -1.54 -0.75 -3.08; H -2.63 -0.77 -3.30; H -1.48 -0.39 -2.04; C -0.83 0.24 -4.01; H -1.24 1.26 -3.96; H 0.25 0.30 -3.79; H -0.91 -0.08 -5.07"}], "lowest_complexes_found": [{"what": "the reactants' complex", "enthalpy_over_the_free_reactants_at_298_K_kJ_mol": {"ωB97M-V": -36.0, "PW6B95-D3(BJ)": -36.5, "PBE0-D3(BJ)": -33.9, "r²SCAN-D4": -31.5, "range": "5.0 kJ/mol, 15% of their mean size", "signs": "agree"}, "entropy_at_298_K_J_mol_K": -183.0, "parting": ["Mo–C 2.18 Å, order 0.59; summed over that group's 3 donor atoms, 1.86", "Al–C 1.97 Å, order 1.02"], "forming": ["Mo–C 5.26 Å, order 0.00", "Al–C 2.58 Å, order 0.23; summed over that group's 3 donor atoms, 0.32"], "charge_on_the_first_reactants_atoms_e": 0.18}]}], "rates": {"°C": [100, 200, 300, 400], "log10_rate_constant_cm3_per_molecule_and_s": {"ωB97M-V": [-31.0, -27.8, -25.7, -24.2], "PW6B95-D3(BJ)": [-30.3, -27.2, -25.2, -23.8], "PBE0-D3(BJ)": [-31.3, -28.1, -25.9, -24.4], "r²SCAN-D4": [-30.3, -27.3, -25.3, -23.8], "range": [1.0, 0.9, 0.7, 0.6]}, "ωB97M-V_log10_chance_per_collision": [-21.4, -18.3, -16.2, -14.7], "ωB97M-V_limited_at_300_°C_by": "a saddle", "ωB97M-V_tunnelling_factor_at_the_highest_saddle": [1.0, 1.0, 1.0, 1.0]}, "run_times": ["search over shapes, conformers and spins, with the learned potential OrbMol-v2, 4 runs (22 to 23 atoms): 91 to 343 s each on 4 vCPUs (AMD EPYC, Intel Xeon).", "ωB97X-D3(BJ) relaxations and vibrations, and single points in four functionals, in PySCF, 4 runs (22 to 23 atoms): 856 to 4,217 s each on 8 vCPUs (AMD EPYC, Intel Xeon).", "search for a reaction's path, with the learned potential OrbMol-v2 (45 atoms): 7,744 s on 16 vCPUs (AMD EPYC).", "ωB97X-D3(BJ) saddle search and vibrations, and single points in four functionals, in PySCF (45 atoms): 46,541 s on 32 vCPUs (AMD EPYC).", "ωB97X-D3(BJ) relaxation of a complex, its vibrations, and single points in four functionals, in PySCF (45 atoms): 12,348 s on 32 vCPUs (AMD EPYC).", "search for a reaction's path, with the learned potential OrbMol-v2 (45 atoms): 5,518 s on 32 vCPUs (AMD EPYC)."]}